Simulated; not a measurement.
{"property": "nucleation of a metal on a surface: a small cluster, flat against heaped", "metal": "Ag", "atoms": 3, "substrate": "hydroxylated α-Al₂O₃(0001), with 15.3 bridging OH per nm²", "series": ["Ag clusters on hydroxylated α-Al₂O₃(0001), with 15.3 bridging OH per nm², by the number of atoms", "Clusters of 3 atoms on hydroxylated α-Al₂O₃(0001), with 15.3 bridging OH per nm², by the metal", "Clusters of 3 Ag atoms, by the substrate"], "slab": "The slab was cut from the bulk crystal, with 4 Al–O₃–Al layers, of which the lowest is held. Each outer Al was replaced by three H. Its back is bare and relaxed. Its cell has 154 atoms.", "method": "Plane-wave PAW DFT, with a dipole correction, a 2×2 k-mesh and 0.03 eV of Gaussian smearing, from which the energies are extrapolated to none. r²SCAN+rVV10 (cutoff 570 eV) chose the structures. PBEsol (510 eV) and rev-vdW-DF2 (510 eV) relaxed those again wherever they give a value, with no wider search. All are on r²SCAN+rVV10's lattice. In the DFT code each final energy had a search for lower electronic states with collinear spins, which doesn't try every magnetic order. There is no spin–orbit, zero-point or thermal term, and no vibrations were calculated. The free atom is in each method's lowest state, which needn't be the real atom's.", "search": "The learned potentials PET-MAD-S v1.6.0 and PET-OMat-S v1.0.0 (with D3) and a third one relaxed 390 random, grown and altered starts, and any that split or came within 4.3 Å of its periodic image was dropped. r²SCAN+rVV10 at 450 eV on a 1×1 k-mesh shifted off Γ began to relax 17 of their low structures, and went on with 10, of which 2 had the full settings. A potential also chose some of the relaxations' steps, but every structure here ends on DFT's own forces (at most 0.06 eV/Å, or 0.08 in the other relaxed methods).", "definitions": "A cluster is heaped if an atom sits on top of others, or stands over 1.2 Å above one and clearly further from the slab, so an upright one counts. Any other is called flat, and can be tilted, puckered or even three-dimensional. Either may be a saddle. One under which a bond of the slab has parted counts apart, as reacted. Reactions, alloying and defects weren't searched for. But for their difference, the energies are of the lower of flat and heaped, and a positive binding is a gain.", "known_errors": "This method missed our own marks against measurements. In r²SCAN+rVV10, dimers' binding on metals had a median error of 47% (0.09 eV; always guessing the measured median gives 34%), too strong in 6 of 14, with the right sign in 10 of 11 changes over 0.1 eV. Lone atoms' binding, nearly all on metals, had a median error of 26% (0.53 eV; always guessing the measured median gives 15%), too strong in 21 of 26, with the right sign in 48 of 62 changes over 0.1 eV. Whether the flat cluster of six is the lower gave the observed wetting in 50 of 59 pairs, and wrongly said 'wets' in 9 and 'does not wet' in 0, while guessing that metals alone are wetted gets 50. No nitride, silica or passivated face was among these. A search of twice the effort from another seed, on 25 random pairs of this sort, ended over 0.1 eV lower for 8 of 129 structures and as much higher for 1 (by at most 1.2 eV, or 11% of that one's binding against free atoms). It found 6 forms that the first hadn't, and missed 3. With a denser mesh (and a metal one layer thicker) or a wider sheet, the binding per atom of 12 clusters of four against free atoms moved by at most 0.09 eV (2%). Heaped less flat moved by at most 0.11 eV (10% of its mean size), but for one case whose new search missed the lowest heap, by 2.0 eV.", "energies_eV": {"binding per atom, against lone adatoms": {"r²SCAN+rVV10": 0.8, "PBEsol": 0.95, "rev-vdW-DF2": 0.81}, "binding of the last atom, against a lone adatom": {"r²SCAN+rVV10": 0.82, "PBEsol": 0.94, "rev-vdW-DF2": 0.73}, "energy per atom over the bulk metal": {"r²SCAN+rVV10": 1.73, "PBEsol": 1.68, "rev-vdW-DF2": 1.48}, "binding per atom, against free atoms": {"r²SCAN+rVV10": 1.45, "PBEsol": 1.4, "rev-vdW-DF2": 1.29}}, "agreement_on_the_sign": {"binding per atom, against lone adatoms": "all 3 methods agree"}, "forms_not_found": {"flat": "Of the flat structures that r²SCAN+rVV10 followed, 8 became heaped."}, "structures_in_r²SCAN+rVV10": {"surface_cell_ang": [[12.58, 0.0], [-6.29, 10.89]], "heaped": {"shape": "planar", "raised_atoms": 2, "distances_between_neighbours_ang": [2.57, 2.65, 2.75], "each_atom's_nearest_in_the_slab_ang": ["H 2.81, H 3.04", "O 2.20, H 2.49", "H 4.02"], "heights_over_the_clean_slab's_highest_atom_but_H_ang": [3.56, 2.08, 4.48], "largest_move_of_a_slab_atom_but_H_ang": 0.06, "bader_charge_e": -0.03, "atoms'_Hirshfeld_moments_muB": [0.4, 0.1, 0.3], "moment_of_the_cell_muB": 1.0, "highest_filled_and_lowest_empty_level_on_the_mesh_from_the_vacuum_eV": [-3.72, -2.82], "binding_within_the_cluster_lifted_off_and_frozen_eV": 2.88, "binding_of_that_frozen_cluster_to_the_slab_eV": 1.46, "distance_to_its_periodic_image_ang": 10.1, "atoms_from_its_middle_ang": ["Ag -1.16 1.06 0.19", "Ag 0.71 -0.09 -1.30", "Ag 0.45 -0.97 1.11"], "nearest_slab_atoms_ang": ["O 1.17 0.41 -3.39", "H -1.42 0.32 -2.51", "H 1.91 1.04 -3.41", "H 0.81 -2.58 -2.56", "H -0.36 2.23 -2.49", "O 0.41 -2.24 -3.37", "O -1.45 -0.02 -3.41", "H 3.26 -1.45 -2.52", "Al 1.53 -1.15 -4.31"]}}, "lone_adatom": {"binding_against_the_free_atom_eV": {"r²SCAN+rVV10": 0.64, "PBEsol": 0.45, "rev-vdW-DF2": 0.47}, "in_r²SCAN+rVV10": {"each_atom's_nearest_in_the_slab_ang": ["O 2.32, H 2.60"], "heights_over_the_clean_slab's_highest_atom_but_H_ang": [2.27], "largest_move_of_a_slab_atom_but_H_ang": 0.05, "bader_charge_e": -0.03, "atoms'_Hirshfeld_moments_muB": [0.8], "moment_of_the_cell_muB": 1.0, "highest_filled_and_lowest_empty_level_on_the_mesh_from_the_vacuum_eV": [-4.14, -2.84]}}, "free_atom's_unpaired_electrons": {"r²SCAN+rVV10": 1.0, "PBEsol": 1.0, "rev-vdW-DF2": 1.0, "HSE06+D3(BJ)": 1.0}, "bulk_metal_cohesive_energy_eV": {"r²SCAN+rVV10": 3.17, "PBEsol": 3.09, "rev-vdW-DF2": 2.77}, "clean_slab_in_r²SCAN+rVV10": {"band_edges_from_the_vacuum_on_a_3x3_mesh_through_Gamma_eV": [-5.57, -0.57]}, "other_runs": "Those of the lone adatom, the clean slab and the other references are in this pair's record of two atoms, and each smaller cluster's in its own.", "run_times": ["relaxations with a learned potential, and not DFT, 3 runs (157 atoms): 1 to 22 s each on one shared H100.", "search for a cluster's structures on the learned potential PET-MAD-S v1.6.0 (157 atoms): 829 s on 8 vCPUs (Intel Xeon).", "search for a cluster's structures on the learned potential PET-OMat-S v1.0.0 (157 atoms): 1,062 s on 8 vCPUs (Intel Xeon).", "r²SCAN+rVV10 points of a first look at a cluster (first steps chosen on PET-MAD-S v1.6.0, corrected to them), in the DFT code, 7 runs (157 atoms): 107 to 412 s each on 8 vCPUs (AMD EPYC, Intel Xeon).", "r²SCAN+rVV10 points of a first look at a cluster (first steps chosen on PET-OMat-S v1.0.0, corrected to them), in the DFT code, 7 runs (157 atoms): 103 to 246 s each on 8 vCPUs (AMD EPYC, AMD EPYC 9755).", "r²SCAN+rVV10 points of a first look at a cluster, in the DFT code, 3 runs (157 atoms): 84 to 307 s each on 8 vCPUs (AMD EPYC, AMD EPYC 9755, Intel Xeon).", "r²SCAN+rVV10 points that relax a cluster (first steps chosen on PET-MAD-S v1.6.0, corrected to them), in the DFT code, 4 runs (157 atoms): 54 to 419 s each on 8 vCPUs (AMD EPYC, AMD EPYC 9755, Intel Xeon).", "r²SCAN+rVV10 points that relax a cluster (first steps chosen on PET-OMat-S v1.0.0, corrected to them), in the DFT code, 3 runs (157 atoms): 205 to 879 s each on 8 vCPUs (AMD EPYC, Intel Xeon).", "r²SCAN+rVV10 points that relax a cluster, in the DFT code, 3 runs (157 atoms): 42 to 131 s each on 8 vCPUs (AMD EPYC, AMD EPYC 9755).", "r²SCAN+rVV10 points that relax a cluster, with the search for lower states, in the DFT code, 2 runs (157 atoms): 399 to 454 s each on 16 vCPUs (AMD EPYC).", "PBEsol points that relax a cluster, with the search for lower states, in the DFT code (157 atoms): 466 s on 16 vCPUs (Intel Xeon).", "rev-vdW-DF2 points that relax a cluster, with the search for lower states, in the DFT code (157 atoms): 615 s on 16 vCPUs (Intel Xeon).", "r²SCAN+rVV10 single points of a cluster lifted off its slab, with the search for lower states, in the DFT code (3 atoms): 101 s on 8 vCPUs (AMD EPYC 9755)."]}